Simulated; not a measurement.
{"formula": "Ga2GeSe4", "space_group": "Cccm", "property": "Bader charges", "method": {"name": "r²SCAN, with Bader's analysis of the density", "program": "our DFT code", "known_error": "In our tests on over 100 crystals, our DFT code's and VASP's mean charges of an element differed by 0.01 e in the median, and by about 0.3 e at most, in perchlorates, where our DFT code's match a calculation with all the electrons."}, "notes": ["A Bader charge is not an oxidation state: in a salt it's usually smaller, and in an alloy it also counts how the atoms share the space.", "Our own script averages the atoms' charges, and gives any maximum of the density on a bond between two like atoms of a non-metal or metalloid to those atoms.", "The remaining notes are on the crystal's structure and ground state.", "The gap in r²SCAN is typically 20 to 30% too narrow, by our tests."], "values": {"mean_charges_e": {"Ga": 1.07, "Ge": 0.83, "Se": -0.74}, "mean_basin_volumes_Å3": {"Ga": 13.5, "Ge": 20.7, "Se": 30.0}}, "structure": {"cell": {"a": 6.282, "b": 10.39, "c": 10.378}, "sites": [["Ga", "8l", 0.002, 0.2659, 0], ["Ge", "4a", 0, 0, 0.25], ["Se", "8k", 0.25, 0.25, 0.1778], ["Se", "8l", 0.2253, 0.926, 0]], "relaxed_in": "r²SCAN", "starting_structure": "a guess, made by putting other elements into another crystal's structure, and relaxing or resizing it with learned potentials"}, "ground_state": {"method": "r²SCAN", "program": "our DFT code", "energy_above_hull_meV_per_atom": 128, "magnetic_order": "none"}, "run_times": {"this_property": ["Our DFT code, r²SCAN single point with Bader charges (14 atoms, 108 k-points): 35 s on 4 vCPUs (AMD EPYC)."]}}